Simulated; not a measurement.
{"material": "I4/mcm Mo₅Si₃(101) on Pbcm TlF(100)", "family": "metals on semiconductors and insulators", "design": {"substrate": "TlF", "film": "Mo5Si3", "fit": 1}, "method": "One abrupt interface between two stoichiometric slabs in vacuum, at 0 K, with the film strained to the substrate. Indices are on the axes of each space group's standard setting. Each crystal was relaxed beforehand in r²SCAN+rVV10 in VASP. The learned potential PET-MAD ranked its faces and endings, and with D3 chose the arrangement, and but for magnetic metals and some other magnets set the film's thinning and inner displacements and each slab's far face, which DFT holds as they are. r²SCAN+rVV10 in our DFT code (PAW, 480 eV, dipole correction) relaxed up to 6 Å on each side of the interface, and the same atoms of each slab alone, for up to three pairs of endings. The values are those of the pair with the highest work of separation less the cost of its two cuts, which is the potential's less what the bare slabs gain in DFT. Band edges are those of the unstrained bulk crystals in HSE06, plus any spin–orbit shift from r²SCAN in VASP, lined up by the atoms' potentials in each slab's middle, and followed to the interface along any field there.", "check_against_measurements": {"summary": "The barriers were compared with published measurements on 249 pairs, whatever face was measured and with a pair's two barriers related by its measured gap, and were 0.45 eV off for electrons and 0.53 for holes (root mean square), with the largest misses on wide gaps. Their differences between two substrates under one metal beat predicting none, though for electrons only narrowly without the gaps of over 5 eV, but those between two metals on one substrate didn't: they were 0.44 eV off against 0.38, though 70% of those measured at 0.2 eV or more had the right sign. The works were compared with those of 62 pairs, mostly from liquid drops on ceramics or glass and then raised by 28% (the median by which the solid metals' calculated surface energies exceed their liquids' measured surface tensions), and were 0.76 J/m² too high on average, most of all on nitrides, SiC and diamond, and their differences were worse than predicting none (1.04 against 0.54 J/m²). The dipole is unchecked. Where two metals' barriers were calculated to differ by 0.65 eV or more, the measured difference was typically a third of that, so a ranking of metals is the calculation's, and may not hold in real contacts. The 25 electron barriers that were calculated at 0.6 eV or less, with 1.5 eV or more for holes, were 0.5 eV too low on average. About a fifth of the library was added after this comparison: most of its magnets, ordered alloys and semimetals, every crystal of over 24 atoms, and those with Pr, Nd or a noble gas. Eleven electron barriers with those metals, seven of them Cr's, were then 0.77 eV off, or 0.43 without Cr on BN, which was 2.2 eV too low. Three more were stopped unfinished.", "properties": {"electron barrier": {"bar": "missed, with an error in a change of substrate of 0.63 eV, against a bar of 0.40 and 1.31 for predicting no change", "least_change_taken_as_resolved": "0.65 eV"}, "hole barrier": {"bar": "missed, with an error in a change of substrate of 0.80 eV, against a bar of 0.40 and 1.71 for predicting no change", "least_change_taken_as_resolved": "0.8 eV"}}, "failed": {"a barrier's change between two metals on one substrate": "an error of 0.44 eV, against a bar of 0.40 and 0.38 for predicting no change", "work of separation": "an error in a change of 1.04 J/m², against a bar of 0.45 and 0.54 for predicting no change"}}, "known_limit": "Against measurements of liquid metals on crystals with a gap, this method's works of separation did worse than predicting no change. They are those of ideal, clean faces, and can be many times the measured ones, above all on diamond, SiC and nitrides.", "warnings": ["Nothing tests how far the two crystals would react in time, or whether this interface could be grown. Other faces, endings or oxygen contents can give very different values."], "substrate": {"formula": "TlF", "space_group": "Pbcm", "lattice_lengths_A": [6.046, 5.356, 5.044], "face": "(100)", "cells_in_the_ending": 1, "outer_planes_before_relaxing": "Tl₂, F₂ at 0.8 Å, F₂ at 2.4 Å", "on_the_relaxed_bare_face": "each element's outermost atom lies at a depth of 0.0 Å for Tl and 0.8 Å for F", "hse06_gap_eV": 3.49, "r2scan_rvv10_gap_without_spin_orbit_coupling_eV": 3.12, "spin_orbit_coupling_included": true, "bare_ionisation_energy_eV": 6.1, "bare_electron_affinity_eV": 2.6}, "film": {"formula": "Mo5Si3", "space_group": "I4/mcm", "lattice_lengths_A": [9.634, 9.634, 4.892], "face": "(101)", "cells_in_the_ending": 1, "outer_planes_before_relaxing": "Mo, MoSi at 0.5 Å, Mo₂Si at 0.8 Å, Si at 1.1 Å", "on_the_relaxed_bare_face": "each element's outermost atom lies at a depth of 0.0 Å for Mo and 0.2 Å for Si", "note": "The lattice lengths are the unstrained crystal's, and the bare levels the strained film's.", "bare_work_function_eV": 4.45}, "fit": "1 cell of Mo₅Si₃(101) on 2 of TlF(100), with [11-1] along [01-1], in 54.0 Å² and 96 atoms; the film is strained by +4.7% and −0.9% in the plane and −1.1% along its normal", "values": {"electron_barrier_eV": 0.36, "hole_barrier_eV": 3.13, "work_of_separation_J_per_m2": 0.92, "shortest_distance_across_A": 2.75, "interface_dipole_eV": 1.49}, "standard_errors": {}, "definitions": {"electron_barrier_eV": "The substrate's conduction edge less the Fermi level.", "hole_barrier_eV": "The Fermi level less the substrate's valence edge.", "work_of_separation_J_per_m2": "The energy to part the interface into two relaxed slabs, with the film still strained.", "shortest_distance_across_A": "The shortest distance between an atom of the substrate and one of the film.", "interface_dipole_eV": "How far joining raises the film's levels against the substrate's, from where a common vacuum level puts them."}, "search": ["the learned potential PET-MAD, with D3's dispersion, relaxed 30 placings of 3 pairs of endings, and has a work of separation of 0.87 J/m² for this one", "TlF ends, before relaxing and in one cell of its face, in Tl₂, F₂ at 0.8 Å, F₂ at 2.4 Å", "Mo₅Si₃ ends, before relaxing and in one cell of its face, in Mo, MoSi at 0.5 Å, Mo₂Si at 0.8 Å, Si at 1.1 Å"], "other_endings": ["in the same DFT with Mo₅Si₃ ending in Mo, Mo at 0.7 Å, MoSi at 1.2 Å, Mo₂Si at 1.5 Å, which ranks 0.06 J/m² behind: electron barrier 0.61 eV, hole barrier 2.89 eV, dipole +1.05 eV and work of separation 0.95 J/m², with a bare work function of 4.26 eV for Mo₅Si₃ and Mo–F nearest across (its joined cell's furthest atom, of F, moved 0.79 Å)", "in the same DFT with Mo₅Si₃ ending in MoSi, Mo₂Si at 0.4 Å, Si at 0.7 Å, Mo at 1.1 Å, which ranks 0.11 J/m² behind: electron barrier 0.65 eV, hole barrier 2.84 eV, dipole +1.20 eV and work of separation 0.91 J/m², with a bare work function of 4.46 eV for Mo₅Si₃ and Mo–Tl nearest across (its joined cell's furthest atom, of Si, moved 0.29 Å)"], "bonding": "shortest distance across 2.75 Å (Mo–Tl, the film's atom first); contacts within 1.17 times their covalent radii and 0.7 Å of both atoms' shortest: Mo–Tl 9.3 per nm² at 2.75–3.33 Å", "structure": {"cell_A": [[5.044, 5.356, 0.0], [-5.044, 5.356, 0.0], [0.0, 0.0, 43.2]], "symbols": "Tl Tl F F F F Tl Tl Tl Tl F F F F Tl Tl Tl Tl F F F F Tl Tl Tl Tl F F F F Tl Tl Tl Tl F F F F Tl Tl Tl Tl F F F F Tl Tl Mo Si Mo Mo Si Mo Si Mo Mo Si Mo Mo Si Mo Si Mo Mo Si Mo Mo Si Mo Si Mo Mo Si Mo Mo Si Mo Si Mo Mo Si Mo Mo Si Mo Si Mo Mo Si Mo Mo Si Mo Si Mo", "substrate_atoms": 48, "positions_from_the_learned_potential_A": [[1.26, 2.63, 7.01], [-1.26, 5.42, 7.0], [1.27, 5.04, 7.77], [-1.26, 8.37, 7.77], [-1.26, 5.69, 9.43], [1.26, 2.35, 9.43], [-1.26, 8.1, 10.19], [1.26, 5.29, 10.19], [1.26, 2.61, 13.1], [-1.26, 5.43, 13.1], [1.26, 5.02, 13.85], [-1.26, 8.37, 13.85], [-1.26, 5.69, 15.53], [1.26, 2.34, 15.53], [-1.26, 8.1, 16.28], [1.26, 5.29, 16.28], [1.23, 2.63, 19.16], [-1.34, 5.36, 19.08], [1.26, 5.1, 19.9], [-1.27, 8.4, 20.01], [-1.29, 5.84, 21.43], [1.23, 2.35, 21.56], [-1.39, 8.16, 22.35], [1.03, 5.33, 22.2], [1.26, 7.98, 7.01], [3.78, 5.42, 7.0], [-3.78, 5.04, 7.77], [-1.26, 3.02, 7.77], [3.78, 5.69, 9.43], [1.26, 7.7, 9.43], [-1.26, 2.74, 10.19], [-3.78, 5.29, 10.19], [1.26, 7.96, 13.1], [3.78, 5.43, 13.1], [-3.78, 5.02, 13.85], [-1.26, 3.01, 13.85], [3.78, 5.69, 15.53], [1.26, 7.7, 15.53], [-1.26, 2.75, 16.28], [-3.78, 5.29, 16.28], [1.25, 7.96, 19.18], [3.82, 5.44, 19.2], [-3.79, 5.01, 19.96], [-1.27, 3.01, 20.11], [3.84, 5.61, 21.66], [1.32, 7.65, 21.62], [-1.29, 2.55, 22.47], [-3.68, 5.33, 22.36], [-0.09, 6.42, 36.2], [-0.71, 1.84, 36.01], [1.96, 2.37, 35.71], [2.52, 5.42, 35.86], [-2.4, 5.28, 35.98], [1.9, 8.19, 35.48], [-0.69, 8.79, 35.61], [-0.15, 4.12, 35.03], [-4.6, 5.44, 34.51], [0.98, 6.21, 33.91], [-1.58, 6.74, 33.79], [2.7, 4.28, 33.74], [-2.36, 4.32, 33.65], [-1.62, 1.8, 33.51], [0.98, 2.26, 33.3], [0.42, 8.45, 32.9], [-0.09, 4.35, 32.27], [4.38, 5.17, 31.9], [-3.16, 5.66, 31.63], [2.7, 3.18, 31.52], [-2.37, 3.2, 31.5], [1.9, 6.07, 31.42], [-0.65, 6.54, 31.17], [-0.09, 1.98, 30.78], [0.4, 8.64, 30.12], [0.97, 4.07, 29.73], [-1.58, 4.56, 29.49], [-2.37, 7.44, 29.38], [2.69, 7.43, 29.39], [3.48, 4.96, 29.26], [-4.06, 5.45, 28.99], [0.4, 6.27, 28.63], [-0.09, 2.19, 27.99], [-0.68, 8.36, 27.6], [-3.12, 3.46, 27.37], [-2.38, 6.33, 27.17], [2.67, 6.31, 27.25], [1.88, 3.88, 27.14], [-0.69, 4.39, 26.97], [-0.14, 10.54, 26.43], [0.44, 6.46, 25.89], [1.0, 1.88, 25.41], [-1.61, 2.4, 25.38], [-2.24, 5.24, 25.0], [2.71, 5.29, 24.97], [-1.59, 8.21, 25.14], [0.99, 8.76, 24.91], [0.37, 4.18, 24.62]], "relaxed_positions_A": [[1.26, 2.63, 7.01], [-1.26, 5.42, 7.0], [1.27, 5.04, 7.77], [-1.26, 8.37, 7.77], [-1.26, 5.69, 9.43], [1.26, 2.35, 9.43], [-1.26, 8.1, 10.19], [1.26, 5.29, 10.19], [1.26, 2.61, 13.1], [-1.26, 5.43, 13.1], [1.26, 5.02, 13.85], [-1.26, 8.37, 13.85], [-1.26, 5.69, 15.53], [1.26, 2.34, 15.53], [-1.26, 8.1, 16.28], [1.26, 5.29, 16.28], [1.23, 2.65, 19.24], [-1.36, 5.3, 19.06], [1.19, 5.11, 19.94], [-1.34, 8.47, 20.03], [-1.32, 5.97, 21.31], [1.18, 2.38, 21.58], [-1.4, 8.28, 22.38], [0.86, 5.37, 22.25], [1.26, 7.98, 7.01], [3.78, 5.42, 7.0], [-3.78, 5.04, 7.77], [-1.26, 3.02, 7.77], [3.78, 5.69, 9.43], [1.26, 7.7, 9.43], [-1.26, 2.74, 10.19], [-3.78, 5.29, 10.19], [1.26, 7.96, 13.1], [3.78, 5.43, 13.1], [-3.78, 5.02, 13.85], [-1.26, 3.01, 13.85], [3.78, 5.69, 15.53], [1.26, 7.7, 15.53], [-1.26, 2.75, 16.28], [-3.78, 5.29, 16.28], [1.19, 7.96, 19.25], [3.77, 5.49, 19.22], [-3.81, 5.04, 19.91], [-1.33, 3.05, 20.25], [3.85, 5.55, 21.6], [1.25, 7.6, 21.62], [-1.31, 2.44, 22.54], [-3.63, 5.33, 22.37], [0.04, 6.44, 36.24], [-0.59, 1.86, 36.05], [2.08, 2.38, 35.75], [2.64, 5.43, 35.9], [-2.28, 5.3, 36.03], [2.03, 8.21, 35.52], [-0.57, 8.81, 35.65], [-0.03, 4.14, 35.08], [-4.47, 5.46, 34.55], [1.11, 6.23, 33.96], [-1.45, 6.75, 33.84], [2.82, 4.3, 33.78], [-2.24, 4.33, 33.69], [-1.5, 1.82, 33.55], [1.11, 2.27, 33.34], [0.54, 8.46, 32.94], [0.04, 4.36, 32.32], [4.5, 5.19, 31.95], [-3.04, 5.68, 31.68], [2.82, 3.2, 31.56], [-2.25, 3.21, 31.54], [2.02, 6.08, 31.47], [-0.53, 6.56, 31.21], [0.03, 2.0, 30.83], [0.53, 8.65, 30.16], [1.09, 4.09, 29.78], [-1.44, 4.58, 29.54], [-2.25, 7.46, 29.41], [2.82, 7.44, 29.42], [3.65, 4.99, 29.31], [-3.91, 5.48, 29.03], [0.53, 6.28, 28.71], [0.04, 2.22, 28.0], [-0.55, 8.35, 27.61], [-3.01, 3.48, 27.44], [-2.24, 6.35, 27.17], [2.78, 6.33, 27.27], [1.97, 3.9, 27.18], [-0.62, 4.4, 26.98], [0.0, 10.58, 26.51], [0.56, 6.43, 25.88], [1.15, 1.87, 25.41], [-1.45, 2.42, 25.35], [-2.16, 5.27, 25.01], [2.84, 5.32, 25.03], [-1.5, 8.24, 25.16], [1.09, 8.76, 25.02], [0.52, 4.17, 24.7]], "largest_force_eV_per_A": 0.036}, "run_times": ["structure search with the learned potential PET-MAD and D3 (96 atoms): 233 s on 16 vCPUs (AMD EPYC).", "r²SCAN+rVV10 potentials and edges of a bulk crystal in our DFT code (8 atoms): 4 s on 16 vCPUs (AMD EPYC).", "HSE06 band edges of a bulk crystal in our DFT code (8 atoms): 8 s on 16 vCPUs (AMD EPYC).", "r²SCAN+rVV10 relaxation of a slab in our DFT code, 7 runs (48 to 96 atoms): 16 to 242 s each on 16 vCPUs (AMD EPYC, Intel Xeon).", "r²SCAN+rVV10 single point of a slab in our DFT code, 7 runs (48 to 96 atoms): 25 to 139 s each on 16 vCPUs (AMD EPYC)."]}